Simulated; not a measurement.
{"formula": "Gd3Mg2Sb3O14", "space_group": "R-3m", "property": "magnetic ground state among collinear orders", "method": {"name": "r²SCAN", "program": "dft", "known_error": "On compounds whose moments are Gd's in our tests, it told rightly whether a magnet has a net moment or is an antiferromagnet in 74 of 88, and gave a net moment to 14 of the 68 antiferromagnets. Its competing phases and elements may have used any of our builds. Put on one zero, their energies agreed within 0.13 meV per atom in nine of ten, but about one magnetic run in fifty ended in another state."}, "notes": ["The moments are spins alone, and a site's is that within a sphere whose radius is about 0.4 of its atom's shortest bond.", "The values with spin–orbit coupling rest on a further run, with no atom moved and the spins started along c. All the others leave it out.", "The gap in r²SCAN is typically 20 to 30% too narrow, by our tests."], "caution": "Some of these results are doubtful; see the notes after them.", "structure": {"cell": {"a": 7.359, "c": 17.374}, "sites": [["Gd", "9d", 0.5, 0, 0.5], ["Mg", "3a", 0, 0, 0], ["Mg", "3b", 0, 0, 0.5], ["Sb", "9e", 0.5, 0, 0], ["O", "6c", 0, 0, 0.1152], ["O", "18h", 0.1352, 0.8648, 0.6886], ["O", "18h", 0.145, 0.855, 0.4436]], "relaxed_in": "r²SCAN", "starting_structure": "a guess, made by putting other elements into another crystal's structure, and relaxing or resizing it with learned potentials"}, "values": {"magnetic_order": "ferrimagnetic", "kind_of_order_is_decided_in_this_method": false, "net_moment_μB_per_formula_unit": 7.0, "magnetisation_T": 0.3, "site_moments_μB": {"Gd": [6.87, -6.86]}, "with_spin_orbit": {"sizes_of_spin_moments_μB": {"Gd": 6.84}, "net_spin_moment_μB_per_formula_unit": 6.97}, "without_it_on_the_same_k_points": {"sizes_of_spin_moments_μB": {"Gd": 6.87}, "net_spin_moment_μB_per_formula_unit": 7.0}, "list_of_orders": [{"order": "the ground state's order (spins opposed in 2/3 of the Gd–Gd pairs at 3.68 Å, 2/3 at 6.17 Å and 2/3 at 6.37 Å)", "energy_meV_per_magnetic_atom": -1.8}, {"order": "spins opposed in 2/3 of the Gd–Gd pairs at 3.68 Å, 1/3 at 6.17 Å and 2/3 at 6.37 Å", "energy_meV_per_magnetic_atom": -1.8}, {"order": "spins opposed in 2/3 of the Gd–Gd pairs at 3.68 Å, 1/3 at 6.17 Å and 1/3 at 6.37 Å", "energy_meV_per_magnetic_atom": -1.8}, {"order": "spins opposed in 2/3 of the Gd–Gd pairs at 3.68 Å, 2/3 at 6.17 Å and 1/3 at 6.37 Å", "energy_meV_per_magnetic_atom": -1.8}, {"order": "parallel spins", "energy_meV_per_magnetic_atom": 0}]}, "ground_state": {"method": "r²SCAN", "program": "dft", "energy_above_hull_meV_per_atom": 0}, "notes_on_the_results": {"notes": ["By their coarse meshes of k-points, the list's energies can be several meV off.", "The magnetic order is undecided, since the lowest states are too close to rank with confidence. One of them has opposed spins and no net moment, and the values are for another. Spins are opposed in 2/3 of the Gd–Gd pairs at 3.68 Å.", "This is the lowest state found from seven collinear starts. The list's distances and energies, per Gd, are from rougher runs with fewer k-points, on the structure relaxed from parallel spins. With the full k-points, and relaxed only where that promised a gain, this state lies 1.8 meV per Gd below parallel spins. Relaxing this order promised next to no gain, so its structure is the one to which the parallel start relaxed. The gap depends on the order: in r²SCAN and on the same k-points, another state, with opposed spins and no net moment, has a gap that is 0.14 eV wider. The list leaves out further states, from −0.9 up."]}}